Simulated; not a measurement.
{"subject": "Segregation of B to the Σ5 (210)[001] symmetric tilt boundary of W (bcc)", "series": ["Guests at the Σ5 (210)[001] symmetric tilt boundary of W (bcc), in which the guest changes", "B at the grain boundaries of W (bcc), in which the boundary changes", "B at the Σ5 (210)[001] symmetric tilt boundary of bcc metals, in which the host changes"], "method": "Plane-wave PAW r²SCAN in our DFT code, at a cutoff of 330 eV, with no spin–orbit coupling, zero-point energy or entropy. The periodic cell has 146 sites and one guest for every 0.90 nm² of the boundary, 7.1 Å from its images. Its size is fixed, and its second boundary, whose atoms are held, is 13.2 Å away. The learned potential PET-MAD proposed forms at the boundary from 94 starts. r²SCAN relaxed 7 of those forms, mostly the likeliest to be lowest. The perfect crystal, in a cell of 128 sites, was searched likewise. The starts had the guest both on sites and in holes, and an atom that it replaces goes to the perfect crystal. A guest beside a vacancy wasn't tried, and a large one may lie lower there. Relaxations ran to 0.015 eV/Å, looser than the program's default, on 4 k-points with a Gaussian smearing of 0.25 eV. Each energy is a single point on 24 k-points, at a smearing of 0.15 eV, with a search for lower electronic states, extrapolated to no smearing. In those the program solves a few k-points and interpolates to the rest, which isn't its default, and the search's trials take a coarser mesh. The other cells' meshes are about as dense. The other methods are such single points on r²SCAN's lowest structures, scaled to their own volume of W: PBEsol (330 eV, lengths × 0.9952) and RPBE (330 eV, lengths × 1.0091). Neighbours are an element's atoms up to 1.25 times as far as its nearest. A segregation energy is a form's energy less that of the guest's lowest form in the perfect crystal, so a negative one means that the boundary binds it. Whether the guest would dissolve or precipitate isn't tested.", "known_errors": "In our tests on 14 cases in metals, twice the area moved the lowest segregation energy by 0.04 eV on average (6% of the mean size, and at most 0.20 eV), and the change in the work of separation by 0.05 eV on average (5% of the mean size, and at most 0.39 eV). Harder searches on other potentials found a form over 0.05 eV lower, in the bulk or at the boundary, in none of 40 random cases, and on the faces in 1 of 40.", "lab_check": "This sort missed its lab check, of segregation energies in metals. Differences between guests' enthalpies in one metal were off by 0.43 eV, or 139% of their measured size. The median of three of our higher-energy boundaries stood for a polycrystal. Ours is the lowest site's energy at 0 K, while a measurement is made hot, and averages over many sites.", "clean_boundary": {"method": "r²SCAN", "crystal": "bcc", "sigma": 5, "disorientation_deg": 36.87, "energy_J_m2": 2.856, "excess_volume_A": 0.3, "work_of_separation_J_m2": 5.21, "roomiest_hole_radius_A": 2.09, "roomiest_hole_radius_in_the_bulk_A": 1.77, "repeat_in_coincidence_cells": 4, "found_by": "A search of 7,752 trials on interatomic potentials, ranked by the learned PET-MAD, varied the grains' slide, the boundary's number of atoms and its repeat, at the crystal's composition. r²SCAN relaxed the lowest candidates, and this is the lowest of those that ended soundly, or the simplest that ties with it. Another form lies within 3% of its energy."}, "doubts": ["Some of these results are doubtful; see the notes after them."], "in_the_perfect_crystal": [{"form": "interstitial", "r²SCAN": {"nearest_site_of_the_clean_cell_A": 1.58, "guest_to_neighbours_A": {"W": [1.97, 1.97, 2.21, 2.21, 2.21, 2.21]}, "guest_Voronoi_volume_A3": 9.6, "largest_move_of_the_host_A": 0.38, "guest_Bader_charge_e": -1.28}}, {"form": "in place of W", "r²SCAN": {"site_without_the_guest": {"neighbours": "14 W at a mean 2.92 Å", "Voronoi_volume_A3": 15.9}, "guest_off_that_site_A": 0.76, "guest_to_neighbours_A": {"W": [2.35, 2.35, 2.36, 2.36, 2.44]}, "guest_Voronoi_volume_A3": 14.9, "largest_move_of_the_host_A": 0.03, "guest_Bader_charge_e": -0.77, "above_the_lowest_eV": 0.6}}], "at_the_boundary": [{"form": "off its site, 1.1 Å from the plane, with one W site left empty 3.3 Å away", "such_places_per_nm2": 2.23, "r²SCAN": {"site_without_the_guest": {"neighbours": "9 W at a mean 2.74 Å", "Voronoi_volume_A3": 16.1}, "guest_off_that_site_A": 3.28, "guest_to_neighbours_A": {"W": [2.31, 2.31, 2.31, 2.31, 2.33, 2.34, 2.34, 2.43]}, "guest_Voronoi_volume_A3": 10.6, "largest_move_of_the_host_A": 1.24, "guest_Bader_charge_e": -1.16, "segregation_energy_eV": -4.2}}, {"form": "interstitial, 1.1 Å from the plane", "such_places_per_nm2": 2.23, "r²SCAN": {"nearest_site_of_the_clean_cell_A": 1.93, "guest_to_neighbours_A": {"W": [2.25, 2.25, 2.25, 2.25, 2.26, 2.33, 2.34, 2.57]}, "guest_Voronoi_volume_A3": 10.3, "largest_move_of_the_host_A": 0.33, "guest_Bader_charge_e": -1.21, "segregation_energy_eV": -3.91}}, {"form": "interstitial, 1.1 Å from the plane", "such_places_per_nm2": 2.23, "r²SCAN": {"nearest_site_of_the_clean_cell_A": 1.73, "guest_to_neighbours_A": {"W": [2.25, 2.25, 2.25, 2.25, 2.26, 2.34, 2.34, 2.56]}, "guest_Voronoi_volume_A3": 10.3, "largest_move_of_the_host_A": 0.67, "guest_Bader_charge_e": -1.21, "segregation_energy_eV": -3.88}}, {"form": "interstitial, 1.1 Å from the plane", "such_places_per_nm2": 2.23, "r²SCAN": {"nearest_site_of_the_clean_cell_A": 1.44, "guest_to_neighbours_A": {"W": [2.25, 2.25, 2.25, 2.25, 2.26, 2.33, 2.34, 2.57]}, "guest_Voronoi_volume_A3": 10.3, "largest_move_of_the_host_A": 1.02, "guest_Bader_charge_e": -1.21, "segregation_energy_eV": -3.85}}, {"form": "interstitial, 0.6 Å from the plane", "such_places_per_nm2": 2.23, "r²SCAN": {"nearest_site_of_the_clean_cell_A": 2.02, "guest_to_neighbours_A": {"W": [2.15, 2.15, 2.18, 2.18, 2.19, 2.29]}, "guest_Voronoi_volume_A3": 10.9, "largest_move_of_the_host_A": 0.17, "guest_Bader_charge_e": -1.23, "segregation_energy_eV": -3.09}}], "lowest_form": {"segregation_energy_eV": {"r²SCAN": -4.2, "PBEsol": -4.16, "RPBE": -3.95}, "agreement": "The methods agree on the sign. In r²SCAN, PBEsol and RPBE the boundary binds the guest. They span 0.25 eV, or 6% of the largest.", "second_code": "On the same structures and the relaxations' k-points, VASP's r²SCAN differs from our DFT code's by +0.031 eV, or 0.7% of the value."}, "cohesion": {"method": "The cell is parted at the weakest cut that was found for the clean boundary (others may be as weak) by 13 Å of vacuum, with a dipole correction, and relaxed. The change in the work of separation is the guest's energy on the faces less that in its lowest form at the boundary (Rice and Wang's measure), so a positive one strengthens it and a negative one embrittles it. This is ideal brittle parting, with no plasticity, and it matters only as far as the guest gathers there. r²SCAN relaxed 4 of the potential's forms on the faces.", "lab_check": "This sort passed its lab check, of the sign of a guest's effect on cohesion in metals. Most of those measurements are loose, and the size of the change is unchecked.", "doubts": ["Some of these results are doubtful; see the notes after them."], "with_the_guest_in_its_lowest_form_on_or_just_under_either_face": {"form": "added, in the outermost plane of a face", "r²SCAN": {"guest_to_neighbours_A": {"W": [2.25, 2.26, 2.27, 2.28, 2.35]}, "largest_move_of_the_host_A": 0.23, "guest_Bader_charge_e": -1.03, "change_in_work_function_eV": 0.17, "segregation_energy_eV": -3.92}, "change_in_work_of_separation_eV_per_guest": {"r²SCAN": 0.28, "PBEsol": 0.42, "RPBE": 0.44}, "at_this_coverage": {"r²SCAN": {"J_m2": 0.05, "percent_of_the_clean_work": 1.0}}, "agreement": "The methods agree on the sign. In r²SCAN, PBEsol and RPBE it raises the work of separation of the boundary. They span 0.16 eV, or 36% of the largest."}, "with_the_guest_left_where_that_cut_finds_it": {"form": "in place of W, 0.7 Å beneath the outermost plane of a face, though open to the vacuum", "r²SCAN": {"site_without_the_guest": {"neighbours": "7 W at a mean 2.81 Å"}, "guest_off_that_site_A": 0.7, "guest_to_neighbours_A": {"W": [2.23, 2.28, 2.3, 2.3, 2.35]}, "largest_move_of_the_host_A": 0.1, "guest_Bader_charge_e": -1.0, "change_in_work_function_eV": 0.07, "segregation_energy_eV": -3.69}, "change_in_work_of_separation_eV_per_guest": {"r²SCAN": 0.51, "PBEsol": 0.61, "RPBE": 0.65}, "at_this_coverage": {"r²SCAN": {"J_m2": 0.09, "percent_of_the_clean_work": 1.7}}, "agreement": "The methods agree on the sign. In r²SCAN, PBEsol and RPBE it raises the work of this parting, which isn't the easiest. They span 0.14 eV, or 22% of the largest."}, "notes_on_the_results": {"doubts": ["Relaxed again without the guest, the host of the form that the cut leaves ends in another form, 0.30 eV below the clean parted cell in r²SCAN. The guest's energies there count from that host. If it takes that form only once the guest has gone, they're too high by as much."]}}, "structure": {"about": "The lowest form at the boundary, relaxed in r²SCAN, in Å, from the guest outwards. The boundary is normal to z.", "cell": [[12.676, 0.0, 0.0], [0.0, 7.086, 0.0], [0.0, 0.0, 26.468]], "atoms": "B 0.00 0.00 0.00; W 1.63 0.92 1.35; W 1.58 -1.68 -0.03; W -1.58 -1.69 -0.02; W -1.64 0.92 1.36; W -1.56 1.12 -1.32; W 1.57 1.12 -1.32; W 0.01 -1.01 -2.11; W 0.00 -1.28 2.07; W 0.00 2.95 0.43; W 0.00 1.51 3.40; W 0.01 1.87 -3.40; W -3.16 -0.98 -2.05; W 3.16 -0.98 -2.06; W 3.17 -1.32 2.06; W -3.17 -1.33 2.07; W -1.58 -3.16 -2.65; W 1.59 -3.16 -2.66; W -1.58 -0.25 -4.15; W 1.60 -0.26 -4.17; W 1.58 -0.65 4.14; W -3.13 3.19 -0.38; W 3.13 3.19 -0.39; W -1.60 -0.65 4.15; W 1.60 -3.47 2.61; W -1.60 -3.47 2.62; W 3.19 1.50 3.42; W -3.19 1.50 3.44; W -4.74 -1.49 0.00; W 4.74 -1.50 0.00; W -3.17 1.87 -3.39; W 3.18 1.87 -3.41; W 4.74 1.16 -1.27; W -4.76 1.16 -1.25; W -4.79 0.99 1.30; W 4.84 0.98 1.28; W 0.01 -2.39 -4.83; W -0.01 -2.79 4.80; W 1.58 2.16 5.52; W -1.60 2.16 5.53; W -3.16 -2.38 -4.81; W 3.18 -2.38 -4.83; W -0.01 0.02 6.25; W -4.76 -3.13 -2.63; W 4.76 -3.13 -2.64; W 0.02 0.50 -6.27; W -4.75 -0.25 -4.12; W -1.57 2.60 -5.53; W 4.76 -0.25 -4.14; W 4.76 -0.67 4.14; W 1.60 2.60 -5.56; W -4.76 -0.66 4.15; W 3.17 -2.81 4.80; W -3.18 -2.81 4.82; W 4.75 -3.51 2.59; W -4.76 -3.51 2.60; W 6.34 -0.98 -2.06; W -6.34 -1.36 2.08; W 3.16 0.02 6.24; W -3.16 0.50 -6.25; W -3.18 0.02 6.27; W 3.18 0.50 -6.28; W 6.33 3.23 -0.35; W -1.57 -1.62 -6.92; W 1.60 -1.62 -6.97; W -6.34 1.47 3.45; W 1.57 -2.13 6.93; W -6.34 1.88 -3.39; W -1.60 -2.13 6.94; W 4.75 2.15 5.52; W -4.76 2.15 5.54; W -4.75 2.60 -5.50; W 4.76 2.61 -5.53; W -0.02 2.83 7.65; W -6.33 -2.37 -4.82; W 0.03 3.34 -7.68; W 6.33 -2.82 4.81; W -4.74 -1.62 -6.90; W 1.57 0.70 8.37; W -1.60 0.70 8.39; W 4.77 -1.62 -6.95; W -1.57 1.25 -8.39; W 4.75 -2.13 6.94; W -4.76 -2.13 6.95; W 1.60 1.27 -8.45; W 3.16 2.82 7.65; W -3.18 2.83 7.69; W -3.15 3.33 -7.63; W 6.33 0.01 6.27; W -6.33 0.50 -6.25; W 3.18 3.35 -7.70; W 0.00 -0.88 -9.06; W -0.02 -1.44 9.05; W -3.16 -0.89 -9.03; W 4.74 0.70 8.38; W 3.19 -0.87 -9.08; W 3.16 -1.44 9.03; W -4.76 0.70 8.40; W -4.74 1.24 -8.37; W -3.19 -1.44 9.09; W 4.77 1.26 -8.41; W -1.58 -3.01 -9.68; W 6.34 2.82 7.67; W 1.60 -2.96 -9.86; W 1.56 3.49 9.75; W -6.33 3.33 -7.65; W -1.62 3.49 9.80; W -0.02 1.37 10.53; W 0.05 2.05 -10.71; W 3.15 1.37 10.51; W -6.30 -0.88 -9.05; W -3.19 1.39 10.58; W 6.32 -1.45 9.07; W -4.74 -3.03 -9.64; W -1.60 -0.21 -11.11; W -3.13 1.99 -10.61; W 1.58 -0.24 -11.14; W 1.58 -0.79 11.15; W 4.82 -2.99 -9.77; W -1.59 -0.77 11.17; W 3.17 2.09 -10.74; W 4.75 3.49 9.77; W -4.77 3.49 9.82; W -4.73 -0.17 -11.11; W 4.79 -0.20 -11.12; W 4.72 -0.78 11.16; W -0.01 -2.94 11.80; W -4.78 -0.77 11.18; W 6.32 1.38 10.55; W -0.79 -2.73 -12.17; W 3.15 -2.95 11.77; W 6.34 2.02 -10.65; W -3.29 -2.62 -11.85; W -3.18 -2.90 12.00; W 1.71 -2.62 -12.49; W 1.54 1.99 12.73; W -1.64 2.05 12.84; W 0.01 -0.21 -13.23; W 4.28 -2.63 -12.31; W -3.17 -0.24 -13.20; W 3.14 -0.17 13.23; W -5.87 -2.63 -12.03; W 6.26 -2.92 11.89; W 4.75 2.02 12.78; W -4.76 2.09 12.87; W 6.30 -0.20 -13.22"}, "notes_on_the_results": {"doubts": ["A form that counts at the boundary moves three or more of the host's atoms by over 0.6 Å in this narrow cell, so its energy may depend on the coverage. "]}, "run_times": ["relaxations with the learned potential PET-MAD, which propose the guest's sites, 4 runs (128 to 146 atoms): 77 to 362 s each on 16 vCPUs (AMD EPYC, Intel Xeon).", "r²SCAN relaxation in our DFT code, 24 runs (128 to 147 atoms): 105 to 3,267 s each on 8 vCPUs (AMD EPYC, Intel Xeon).", "r²SCAN single point, with a search for lower electronic states, in our DFT code, 3 runs (128 to 129 atoms): 31 to 38 s each on one H200.", "PBEsol stresses of the perfect crystal, for its lattice, in our DFT code (1 atoms): 4 s on 16 vCPUs (AMD EPYC).", "PBEsol single point, with a search for lower electronic states, in our DFT code, 2 runs (128 to 129 atoms): 14 to 17 s each on one H200.", "RPBE stresses of the perfect crystal, for its lattice, in our DFT code (1 atoms): 5 s on 16 vCPUs (AMD EPYC).", "RPBE single point, with a search for lower electronic states, in our DFT code, 2 runs (128 to 129 atoms): 12 to 17 s each on one H200.", "r²SCAN single point, with a search for lower electronic states, in our DFT code (146 atoms): 705 s on 16 vCPUs (AMD EPYC).", "r²SCAN single point, with a search for lower electronic states, in our DFT code, 10 runs (146 to 147 atoms): 34 to 85 s each on one H100.", "PBEsol single point, with a search for lower electronic states, in our DFT code, 6 runs (146 to 147 atoms): 22 to 34 s each on one H100.", "RPBE single point, with a search for lower electronic states, in our DFT code, 6 runs (146 to 147 atoms): 19 to 39 s each on one H100."]}